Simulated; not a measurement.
{"material": "amorphous Si₅₉Al₂₇Y₁₄ oxynitride with 18% N", "family": "silicate, aluminate and oxynitride glasses", "design": {"Al": 27, "Mg": 0, "Sr": 0, "La": 0, "Y": 14, "Sc": 0, "Ta": 0, "Ti": 0, "nitrogen": 18}, "nominal_atomic_percent": {"Si": 22.29, "Al": 10.2, "Y": 5.29, "O": 51.02, "N": 11.2}, "method": "One small cell of this glass, which a learned potential quenched from the melt. r²SCAN in the DFT code relaxed the atoms without spin, in a cell whose volume the potential had set, and HSE06 was run on the result. A gap lies between a cell's highest filled and lowest empty levels at Γ, so tail and defect states count. The formation energy is from the elements' crystals and O₂ and N₂ molecules, with no correction. The quench is many orders of magnitude faster than any real melt's, and the glass has no hydrogen or pores, so a deposited film may be denser or lighter. This composition may crystallise, unmix or lose nitrogen when it is really melted.", "check_against_measurements": "None of these values has been checked against measurements.", "atoms_in_the_cell": {"Al": 8, "N": 9, "O": 42, "Si": 18, "Y": 5}, "shows_crystalline_order": false, "formation_energy_ev_per_atom": -2.733, "r2scan_gap_ev": 3.309, "hse06_gap_ev": 4.309, "relaxation": {"converged": true, "steps": 6, "energy_change_ev": -0.1, "largest_force_left_ev_per_angstrom": 0.068}, "structure_from_the_learned_potential": {"cubic_cell_side_angstrom": 10.21, "positions_angstrom": {"Al": [[3.01, 6.055, 5.645], [0.293, 2.017, 8.375], [0.962, 5.904, 1.762], [1.486, 9.593, 7.627], [5.293, 3.754, 9.081], [4.554, 10.067, 4.61], [5.107, 0.13, 0.213], [8.279, 3.536, 2.076]], "N": [[10.037, 6.466, 7.93], [5.225, 3.593, 2.894], [3.419, 3.346, 9.03], [1.859, 1.254, 7.585], [4.08, 0.471, 8.946], [7.957, 0.444, 5.441], [5.293, 9.885, 6.326], [1.345, 1.71, 9.965], [4.389, 8.471, 3.597]], "O": [[9.669, 2.039, 6.657], [2.266, 7.375, 4.871], [9.555, 4.652, 5.906], [2.485, 6.747, 2.295], [8.992, 1.316, 9.129], [5.186, 8.298, 8.515], [6.624, 2.8, 9.718], [1.851, 4.998, 6.43], [7.25, 2.074, 2.126], [1.734, 9.118, 3.024], [5.684, 0.916, 3.71], [5.741, 6.629, 1.922], [9.748, 2.898, 1.426], [0.13, 0.537, 4.357], [0.191, 6.885, 0.509], [7.052, 8.787, 2.556], [4.878, 8.837, 0.988], [8.601, 3.528, 3.892], [6.901, 0.167, 10.016], [4.761, 1.47, 1.264], [2.947, 8.813, 7.188], [0.713, 3.9, 8.405], [6.165, 4.21, 7.585], [7.216, 7.188, 9.815], [9.684, 0.268, 1.41], [0.001, 9.606, 6.731], [2.194, 6.026, 9.139], [6.271, 4.891, 5.177], [3.727, 5.149, 4.253], [0.896, 8.668, 9.075], [4.371, 6.063, 6.706], [6.93, 1.415, 7.589], [1.071, 3.242, 4.457], [4.579, 2.961, 5.535], [0.099, 5.401, 3.2], [5.392, 5.174, 10.17], [7.752, 5.014, 1.283], [2.888, 0.684, 4.615], [1.885, 4.558, 0.882], [1.605, 1.453, 2.404], [7.564, 9.069, 7.805], [6.878, 6.67, 7.162]], "Si": [[4.313, 9.464, 7.709], [0.493, 1.615, 1.208], [1.619, 0.402, 3.605], [9.604, 0.574, 5.856], [5.857, 5.524, 6.675], [4.958, 4.083, 4.456], [6.679, 7.764, 8.328], [7.366, 1.504, 9.188], [2.763, 7.918, 3.453], [10.055, 4.24, 4.298], [2.795, 1.634, 9.019], [5.624, 2.021, 2.487], [0.795, 6.987, 9.165], [2.082, 4.384, 9.442], [5.533, 8.266, 2.328], [0.373, 5.151, 7.145], [6.909, 10.202, 6.697], [6.65, 5.987, 0.667]], "Y": [[7.674, 3.064, 6.029], [3.956, 5.097, 1.839], [2.476, 2.654, 5.911], [9.04, 9.23, 9.973], [8.092, 0.301, 3.147]]}}, "structure_relaxed_by_dft": {"cubic_cell_side_angstrom": 10.21, "positions_angstrom": {"Al": [[3.0, 6.047, 5.644], [0.301, 2.047, 8.384], [0.95, 5.912, 1.754], [1.485, 9.623, 7.608], [5.299, 3.747, 9.077], [4.553, 10.054, 4.597], [5.099, 0.136, 0.201], [8.283, 3.536, 2.075]], "N": [[10.074, 6.505, 7.914], [5.246, 3.584, 2.897], [3.425, 3.342, 9.039], [1.862, 1.29, 7.564], [4.08, 0.47, 8.925], [7.947, 0.469, 5.444], [5.289, 9.873, 6.315], [1.35, 1.698, 9.972], [4.366, 8.457, 3.597]], "O": [[9.626, 2.066, 6.68], [2.222, 7.345, 4.87], [9.56, 4.656, 5.91], [2.482, 6.74, 2.297], [8.994, 1.32, 9.143], [5.159, 8.286, 8.502], [6.639, 2.801, 9.709], [1.854, 4.969, 6.429], [7.269, 2.061, 2.125], [1.705, 9.113, 3.058], [5.68, 0.877, 3.658], [5.72, 6.626, 1.914], [9.762, 2.905, 1.435], [0.137, 0.555, 4.408], [0.204, 6.898, 0.488], [7.03, 8.767, 2.585], [4.87, 8.862, 0.997], [8.609, 3.514, 3.9], [6.907, 0.174, 10.034], [4.77, 1.503, 1.232], [2.938, 8.841, 7.144], [0.715, 3.917, 8.423], [6.165, 4.199, 7.571], [7.194, 7.179, 9.809], [9.691, 0.264, 1.409], [10.168, 9.647, 6.795], [2.214, 6.022, 9.127], [6.269, 4.922, 5.17], [3.715, 5.108, 4.261], [0.941, 8.68, 9.08], [4.358, 6.036, 6.713], [6.924, 1.406, 7.601], [1.081, 3.239, 4.466], [4.674, 2.94, 5.544], [0.102, 5.378, 3.189], [5.391, 5.153, 10.182], [7.758, 5.024, 1.275], [2.895, 0.685, 4.617], [1.879, 4.557, 0.877], [1.598, 1.445, 2.421], [7.543, 9.061, 7.803], [6.859, 6.662, 7.172]], "Si": [[4.307, 9.459, 7.695], [0.51, 1.624, 1.218], [1.611, 0.405, 3.632], [9.588, 0.599, 5.887], [5.843, 5.52, 6.67], [4.977, 4.08, 4.455], [6.657, 7.76, 8.327], [7.368, 1.494, 9.2], [2.735, 7.908, 3.461], [10.064, 4.23, 4.305], [2.8, 1.631, 9.01], [5.639, 2.015, 2.466], [0.838, 6.998, 9.156], [2.088, 4.395, 9.435], [5.507, 8.265, 2.328], [0.381, 5.176, 7.135], [6.897, 10.202, 6.691], [6.636, 5.982, 0.671]], "Y": [[7.637, 3.043, 6.006], [3.934, 5.073, 1.846], [2.536, 2.684, 5.907], [9.113, 9.262, 9.955], [8.084, 0.261, 3.142]]}}, "run_times": ["a learned potential's quench at 7 K/ps in LAMMPS, 4 melts to a run, 4 runs (400 to 402 atoms): 4,199 to 4,332 s each on 4 vCPUs (AMD EPYC).", "a learned potential's quench of 6 small cells in LAMMPS (82 atoms): 236 s on 4 vCPUs (AMD EPYC).", "r²SCAN relaxation, 6 runs (82 atoms): 40 to 73 s each on 16 vCPUs (AMD EPYC, Intel Xeon).", "r²SCAN single point, 6 runs (82 atoms): 6 to 14 s each on 16 vCPUs (AMD EPYC, Intel Xeon).", "HSE06 single point, 6 runs (82 atoms): 13 to 26 s each on 16 vCPUs (AMD EPYC, Intel Xeon)."]}